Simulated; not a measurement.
{"film": "amorphous Ga₂O₃", "defect": "one added Cl", "series": "Added Cl atoms in amorphous Ga₂O₃, from site to site", "method": "Plane-wave PAW DFT in our DFT code, at the one k-point (¼, ¼, ¼) and at the film's own fixed lattice. r²SCAN found the structures, with the middle of a smooth cutoff at 330 eV in the searches and then at 540 eV. HSE06, DD-PBE0 and HISS are single points at those structures, at 510 eV. DD-PBE0 has 1/ε∞ = 0.307 of exact exchange, by the film's calculated ε∞, and HISS is a double range-separated hybrid. An even number of electrons was relaxed without spin, and then tested for a lower magnetic state in r²SCAN, but not in the hybrids. \"HSE06, relaxed\" is no single point, but has each structure converged again in HSE06. At each charge DFT relaxed starting structures about the site. Where a first round of those gave a form of the wanted sort, with an even number of electrons, a learned potential proposed more. The lowest form of that sort was taken, which needn't be the lowest in the cell. Where hops were searched, it then settled, step by step, into any lower minimum that it reaches with its charge kept, either over less than 0.2 eV or, if that minimum is no hop away, by a way no higher than its lowest hop. The film wasn't annealed about it. Only the ion Cl⁻ was searched, between the film's atoms or in the place of an O that it pushes out. The first starts lay within about 3.5 Å of the chosen O, and were followed wherever they relaxed to. A hop moves the defect by over 1.5 Å, or changes which anions are bonded to each other. It keeps its charge all the way, and in r²SCAN has a barrier back of at least 0.15 eV. Ways on which the charge leaves for a band weren't aimed at, and don't count. A move of under 2.5 Å counts only if the ion both loses a metal and gains one. Changing places with an O was hardly searched. A hop may only cross the void that it's in, and leaving that can take several times as much, so the lowest doesn't show how mobile it is. A hop's barrier is r²SCAN's highest saddle over the start, with no zero-point energy or correction for images. Where it has several, those within 0.1 eV of that one were tested too, and some lower ones, as where its prefactor is large. Its rate adds the waiting time over any of them that lengthens the wait by a quarter or more in some method. An untested one may still be the slowest. A rate is along that one way, and counts no time in any minimum but the start. A hop's end may fall further. A single hop may be undone, so these aren't the activation energies of diffusion. Climbing-image nudged elastic bands (NEBs) ran towards the likeliest neighbouring minima. A saddle was sought at each hump, and any that converged was relaxed down both sides, until saddles, or NEBs with no hump, joined the two ends, or a few rounds had run. The lowest hops found are given, with each sort of end in turn. Rates are from harmonic transition-state theory with quantum modes and no thermal expansion, times Skodje and Truhlar's tunnelling factor for a parabolic barrier. A prefactor is one saddle's rate divided by exp(−barrier/kT), so it includes the zero-point energy, which the barrier leaves out. Every method's rate has r²SCAN's prefactor, in which any other mode within 15 cm⁻¹ of zero counts as 15. The modes are the whole cell's, at the lower cutoff. Structures and charges are r²SCAN's. A way that was still unjoined after a few rounds of NEBs was dropped, unless those put it under every joined hop, in which case more were run. In, Ga and Zn count as bonded to O, F or N within 2.65, 2.35 and 2.5 Å, and to Cl within 0.35 more. Two anions are bonded within 2.1 Å, or 2.3 with Cl. A metal's count of O leaves out an added O₂. Its bond to O is broken or made if it passes that length by 0.15 Å on both sides.", "film's_making": "The film is modelled by 8 cubic, periodic and stoichiometric cells of 180 atoms, with no surface and no hydrogen of their own. A learned potential cooled each from a melt, at 10 K/ps from 1,900 to 700 K, at no pressure. r²SCAN relaxed the cells to zero pressure, though a cube keeps a shear stress of about 1 GPa, and aged them: it put a vacancy (neutral, and +2) or a proton at each O, or a hydride beside each metal atom, relaxed, undid that and relaxed again, and kept any form that was over 0.04 eV lower with no O–O or metal–metal bond. A wider search can still find lower ones. A sputtered or ALD film isn't made so, and its structure may differ.", "known_errors": "At 14 sites of seven such defects in two compositions, r²SCAN's search was repeated with about twice the starts and paths. Two, of F and Cl in an O's place, found lower starts and hadn't ended. Of the others' 14 lowest barriers, eight stayed within 0.05 eV, and six fell, by 3 to 23%, so a lower hop is often missed. Converged again in cells four times as large, in r²SCAN at the lower cutoff, 13 barriers moved by 0.06 eV (root mean square; 4% of their mean), and one of them by about 20%. Another, which moves 26 atoms, didn't converge there. At the same structures, 94 r²SCAN barriers, none of them O₂'s, differed in VASP by 0.05 eV (root mean square; 4% of their mean), and the oxide ion's by 9%. Against the RPA at the same structures, 131 barriers of F, Cl, N₂ and the oxide ion differed by 8% in r²SCAN, 4% in HSE06, 5% in DD-PBE0 and 14% in HISS (root mean squares, over their mean of 1.3 eV). These defects' prefactors weren't tested, and nor was the harmonic approximation.", "lab_check": "We know of no measured barrier or rate that is surely this defect's, so these values are unchecked.", "cell": {"atoms": "Ga72 O108", "side_Å": 12.95, "film's_density_g/cm³": 5.26}, "site": "cell 1, site 108, an O that was chosen at random, apart from its cell's others", "charges": [{"charge": "−1", "start": {"it_is": "a chloride ion", "its_anions": [{"atom": "Cl", "its_metals_(and_how_many_O_each_has)": "Ga at 2.30 Å (4 O)", "Bader_charge_e": -0.65}]}, "search": "21 relaxations at neighbouring places, 22 NEBs and 20 saddles, some of which may be the same", "hops": [{"hop": "Cl moves to another place", "its_move_Å": 1.9, "its_metals": {"kept": "none", "lost": "Ga", "gained": "Ga"}, "saddles_on_the_way": 1, "film's_change": {"furthest_move": "Cl by 1.90 Å", "move_over_0.5_Å": "1 Cl, 1 Ga and 1 O", "bonds_broken": "4 Ga–O", "bonds_made": "2 Ga–O"}, "saddle": {"its_unstable_mode_moves_most": "Cl", "its_anions": [{"atom": "Cl", "its_metals_(and_how_many_O_each_has)": "Ga at 2.39 Å (4 O)", "Bader_charge_e": -0.71}], "atoms_within_3.5_Å_of_the_moving_Cl_xyz": "Cl 0.00 0.00 0.00; Ga -0.20 2.38 -0.14; O 1.47 2.33 -0.95; O -1.15 2.41 1.39; O -1.05 2.45 -1.79; O 0.76 0.61 3.18; O 2.36 -1.44 2.08; Ga 0.72 2.09 -2.69; Ga 2.79 2.08 0.33", "imaginary_wavenumber_cm⁻¹": 58}, "end": {"it_is": "a chloride ion", "its_anions": [{"atom": "Cl", "its_metals_(and_how_many_O_each_has)": "Ga at 2.15 Å (3 O)", "Bader_charge_e": -0.63}]}, "end_over_the_start_eV": {"r²SCAN": 0.04, "HSE06": 0.0, "DD-PBE0": 0.05, "HISS": 0.06, "HSE06, relaxed": -0.01}, "barrier_eV": {"r²SCAN": 0.59, "HSE06": 0.59, "DD-PBE0": 0.6, "HISS": 0.61, "HSE06, relaxed": 0.58}, "barrier's_range_across_methods": {"eV": 0.02, "percent_of_their_mean": 4}, "zero-point_change_eV": -0.01, "rates": {"100 °C": {"prefactor_THz": 8.0, "log10_of_the_rate_per_second": {"r²SCAN": 4.9, "HSE06": 5.0, "DD-PBE0": 4.8, "HISS": 4.7, "HSE06, relaxed": 5.0}, "range_in_decades": 0.3}, "250 °C": {"prefactor_THz": 8.2, "log10_of_the_rate_per_second": {"r²SCAN": 7.2, "HSE06": 7.3, "DD-PBE0": 7.1, "HISS": 7.1, "HSE06, relaxed": 7.3}, "range_in_decades": 0.2}, "400 °C": {"prefactor_THz": 8.3, "log10_of_the_rate_per_second": {"r²SCAN": 8.5, "HSE06": 8.5, "DD-PBE0": 8.4, "HISS": 8.4, "HSE06, relaxed": 8.6}, "range_in_decades": 0.2}}}, {"hop": "Cl moves to another place", "its_move_Å": 2.26, "its_metals": {"kept": "none", "lost": "Ga", "gained": "Ga"}, "saddles_on_the_way": 2, "film's_change": {"furthest_move": "Cl by 2.26 Å", "move_over_0.5_Å": "1 Cl", "bonds_broken": "1 Ga–O", "bonds_made": "1 Ga–O"}, "saddle": {"its_unstable_mode_moves_most": "Cl", "its_anions": [{"atom": "Cl", "its_metals_(and_how_many_O_each_has)": "none", "Bader_charge_e": -0.77}], "atoms_within_3.5_Å_of_the_moving_Cl_xyz": "Cl 0.00 0.00 0.00; O 2.89 -0.98 0.01; O 1.65 1.57 -2.11; O 1.09 2.89 0.43; O -2.86 -0.89 -0.94; Ga 0.39 2.82 -1.34; O -1.17 -2.80 0.85; Ga 0.04 -3.18 -0.55; O -0.70 -0.35 -3.24; Ga 3.05 0.68 -1.19; O 1.27 -2.52 -1.86", "imaginary_wavenumber_cm⁻¹": 80}, "end": {"it_is": "a chloride ion", "its_anions": [{"atom": "Cl", "its_metals_(and_how_many_O_each_has)": "Ga at 2.34 Å (5 O)", "Bader_charge_e": -0.7}]}, "end_over_the_start_eV": {"r²SCAN": 0.41, "HSE06": 0.4, "DD-PBE0": 0.41, "HISS": 0.4, "HSE06, relaxed": 0.39}, "barrier_eV": {"r²SCAN": 0.67, "HSE06": 0.7, "DD-PBE0": 0.71, "HISS": 0.72, "HSE06, relaxed": 0.69}, "barrier's_range_across_methods": {"eV": 0.06, "percent_of_their_mean": 8}, "zero-point_change_eV": -0.02, "rates": {"100 °C": {"prefactor_THz": 25.0, "log10_of_the_rate_per_second": {"r²SCAN": 4.4, "HSE06": 4.0, "DD-PBE0": 3.7, "HISS": 3.6, "HSE06, relaxed": 4.0}, "range_in_decades": 0.8}, "250 °C": {"prefactor_THz": 24.0, "log10_of_the_rate_per_second": {"r²SCAN": 7.0, "HSE06": 6.7, "DD-PBE0": 6.5, "HISS": 6.4, "HSE06, relaxed": 6.7}, "range_in_decades": 0.6}, "400 °C": {"prefactor_THz": 24.0, "log10_of_the_rate_per_second": {"r²SCAN": 8.4, "HSE06": 8.2, "DD-PBE0": 8.0, "HISS": 7.9, "HSE06, relaxed": 8.2}, "range_in_decades": 0.4}}}], "barriers_of_the_other_hops_that_were_found,_in_r²SCAN_at_the_lower_cutoff_eV": [2.25]}], "note_on_the_runs": "A run of rough relaxations has up to four, with the time of all and the steps of the longest.", "run_times": ["rough r²SCAN relaxations of a search, in our DFT code, 6 runs (181 atoms): 220 to 2,709 s each on 4 vCPUs (AMD EPYC, Intel Xeon).", "rough r²SCAN bands, with their saddles and descents, in our DFT code, 22 runs (181 atoms): 249 to 5,915 s each on 4 vCPUs (AMD EPYC, AMD EPYC 9755, Intel Xeon).", "r²SCAN saddle search and single point, in our DFT code, 2 runs (181 atoms): 221 to 223 s each on 8 vCPUs (AMD EPYC).", "single points in HSE06, DD-PBE0, HISS, with the search for lower states, in our DFT code, 4 runs (181 atoms): 39 to 44 s each on one H100.", "HSE06 saddle search and single point, in our DFT code, 2 runs (181 atoms): 29 s each on one H100.", "r²SCAN relaxation and single point, in our DFT code, 2 runs (181 atoms): 247 to 250 s each on 8 vCPUs (AMD EPYC 9755).", "HSE06 relaxation and single point, in our DFT code, 2 runs (181 atoms): 21 to 23 s each on one H100.", "the whole cell's rough r²SCAN force constants, by finite differences, in our DFT code, 3 runs (181 atoms): 190 to 215 s each on one H100."]}